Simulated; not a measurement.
{"formula": "LaZnBi2", "space_group": "I4/mmm", "property": "plasma frequency and Fermi velocity", "method": {"name": "r²SCAN+rVV10", "program": "The DFT code and BoltzTraP2 26.3.1", "known_error": "In our tests on 28 metals, its plasma frequencies missed the measured ones by 13% in the median and were mostly too high, most of all in the magnets Fe and FeSn, at 1.7 and 2.6 times the measured."}, "notes": ["BoltzTraP2 interpolated the bands from 638 irreducible k-points. The sums over the Fermi surface are at 300 K, without spin–orbit coupling. The plasma frequency is Drude's, unscreened. All electrons are taken to have one mean free path λ, which isn't calculated. Correlations that make electrons heavier are left out."], "values": {"plasma_frequency_eV": 4.35, "rms_fermi_velocity_1e5_m_per_s": 7.26, "resistivity_times_mean_free_path_1e-16_ohm_m2": 21.5, "lowest_plasma_frequency_eV": 1.62, "highest_plasma_frequency_eV": 5.2, "resistivity_times_mean_free_path_along_best_axis_1e-16_ohm_m2": 15.4, "resistivity_times_mean_free_path_along_worst_axis_1e-16_ohm_m2": 105}, "structure": {"cell": {"a": 4.729, "c": 19.843}, "sites": [["La", "4e", 0, 0, 0.1233], ["Zn", "4d", 0, 0.5, 0.25], ["Bi", "4c", 0, 0.5, 0], ["Bi", "4e", 0, 0, 0.3313]], "relaxed_in": "r²SCAN+rVV10", "starting_structure": "a guess, made by putting other elements into a structure that a learned potential had relaxed, and scaling its cell"}, "ground_state": {"method": "r²SCAN+rVV10", "program": "dft", "energy_above_hull_meV_per_atom": 86, "magnetic_order": "none"}, "notes_on_the_results": {"notes": ["The plasma frequency is 5.20 eV in the ab plane and 1.62 along c, with a root mean square of 4.35. On their own k-mesh, these sums have 0.38 states per eV and atom at the Fermi level.", "The resistivity times λ is 15.4 × 10⁻¹⁶ Ω m² in the ab plane and 105 along c, with a harmonic mean of 21.5."]}, "run_times": {"this_property": ["r²SCAN+rVV10 single point with band energies (8 atoms, 243 k-points, bands at 46 k-points): 23 s on 4 vCPUs (Intel Xeon).", "r²SCAN+rVV10 single point with band energies, 6 runs (8 atoms, 243 k-points): from 10 s (bands at 108 k-points) to 28 s (bands at 638 k-points) on 16 vCPUs (Intel Xeon), summing to 1.9 min.", "BoltzTraP2, band interpolation and Boltzmann transport, 4 runs (8 atoms, 4 bands): from 7 s (244 irreducible k-points) to 11 s (638 irreducible k-points) on 4 vCPUs (AMD EPYC), summing to 35 s.", "Together these used 34 vCPU-minutes."]}}